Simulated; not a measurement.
{"formula": "Hf2NiIr", "space_group": "P2_1/m", "property": "orbital make-up of the electronic states", "method": {"name": "r²SCAN, with Löwdin's projections of the states", "program": "our DFT code", "known_error": "In our tests on 61 crystals, our DFT code and VASP agreed within 0.05 eV on a centre and 1 point on a share nine times in ten, but another choice of orbitals often changes a share by 10 to 60% of itself, and typically moves a centre by 0.1 eV, or by 0.3 for an early metal's d and 0.7 for a metal's p."}, "notes": ["Our DFT code projects the states on free atoms' orbitals, made orthogonal by Löwdin's method, and our own script averages over energy, so counts and shares are approximate.", "A shell's centre is the mean energy of the middle 80% of its filled states, over all its element's atoms, and its marks are the means around their 10% and 90% points. Its count includes its share of the bonds, so a formally empty shell has one too.", "Energies are from the Fermi level, and states are counted down to −12 eV, or −17 for Hf 5d. A shell may have gaps between its marks, so its centre is a mean and needn't be a level. Weight in a distant band can pull a mark far out, and the centre too.", "Densities of states are of both spins, and are converged to about 5%, except beside narrow peaks and in dips. Those at the Fermi level are averaged over about 0.1 eV, so beside a steep edge they take in its tail.", "The rest of the states lies in shells that aren't named, such as most elements' outer s, or in no orbital, as between the atoms. Most metals' empty p shells aren't projected on, so their neighbours' counts and shares take in part of that weight.", "These states are calculated without spin–orbit coupling, which would split Hf 5d and Ir 5d."], "structure": {"cell": {"a": 5.221, "b": 4.206, "c": 6.524, "beta": 107.73}, "sites": [["Hf", "2e", 0.2103, 0.25, 0.4309], ["Hf", "2e", 0.2216, 0.25, 0.9324], ["Ni", "2e", 0.6774, 0.25, 0.3011], ["Ir", "2e", 0.674, 0.25, 0.7872]], "relaxed_in": "r²SCAN", "starting_structure": "a guess, made by putting other elements into another crystal's structure, and relaxing or resizing it with learned potentials"}, "values": {"filled_shells": {"Hf 5d": {"electrons_per_atom": 3.0, "centre_eV": -2.68, "lower_mark_eV": -4.9, "upper_mark_eV": -0.4}, "Ni 3d": {"electrons_per_atom": 8.8, "centre_eV": -2.05, "lower_mark_eV": -3.6, "upper_mark_eV": -1.2}, "Ir 5d": {"electrons_per_atom": 8.0, "centre_eV": -3.31, "lower_mark_eV": -4.6, "upper_mark_eV": -1.5}}, "states_at_the_fermi_level_per_eV_per_atom": 0.62, "mean_states_per_eV_per_atom_in_ranges_from_the_fermi_level": {"−1.5 to 0 eV": 0.73, "−0.3 to 0 eV": 0.69, "0 to 0.3 eV": 0.57, "0 to 1.5 eV": 0.6}, "shares_at_the_fermi_level_percent": {"Hf 5d": 59, "Ni 3d": 12, "Ir 5d": 9, "the rest": 21}, "states_at_the_fermi_level_per_eV_per_atom_of_its_element": {"Hf 5d": 0.73, "Ni 3d": 0.29, "Ir 5d": 0.21}}, "ground_state": {"method": "r²SCAN", "program": "our DFT code", "energy_above_hull_meV_per_atom": 0, "magnetic_order": "none"}, "notes_on_the_results": {"notes": ["Within 1.5 eV of the Fermi level the density of states, per eV and atom and averaged over about 0.1 eV, is highest (1.96) at the lower end of that range. Within 1.5 eV of the Fermi level it is lowest (0.47) at −1.20 eV."]}, "run_times": {"this_property": ["Our DFT code, r²SCAN single point with density of states (8 atoms, 378 k-points, 2,288-point k-mesh for the density of states): 44 s on 16 vCPUs (AMD EPYC)."]}}